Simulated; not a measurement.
{"formula": "GdCmZr2O7", "space_group": "Imma", "property": "orbital make-up of the electronic states", "method": {"name": "r²SCAN, with Löwdin's projections of the states", "program": "our DFT code", "known_error": "In our tests on 61 crystals, our DFT code and VASP agreed within 0.05 eV on a centre and 1 point on a share nine times in ten, but another choice of orbitals often changes a share by 10 to 60% of itself, and typically moves a centre by 0.1 eV, or by 0.3 for an early metal's d and 0.7 for a metal's p."}, "notes": ["Our DFT code projects the states on free atoms' orbitals, made orthogonal by Löwdin's method, and our own script averages over energy, so counts and shares are approximate.", "A shell's centre is the mean energy of the middle 80% of its filled states, over all its element's atoms, and its marks are the means around their 10% and 90% points. Its count includes its share of the bonds, so a formally empty shell has one too.", "What a shell has below the lowest energy that is counted, as in the 2s bands of N, O and F, is left out, so its count can be short.", "r²SCAN puts Gd's filled 4f states about 3 eV too high, and its empty ones too low.", "Energies are from the valence-band top, and states are counted down to −12 eV. A shell may have gaps between its marks, so its centre is a mean and needn't be a level. Weight in a distant band can pull a mark far out, and the centre too.", "In reality the 5f states of Cm are much changed by spin–orbit coupling and by correlation, which are left out, so their figures are only a rough guide.", "The shares of the highest filled and the lowest empty state are means over any states that are degenerate with them. Those within 0.3 eV can differ, since a flatter band nearby can outweigh that state.", "The rest of the states lies in shells that aren't named, such as most elements' outer s, or in no orbital, as between the atoms. Most metals' empty p shells aren't projected on, so their neighbours' counts and shares take in part of that weight.", "The d shells of Gd and Cm are wide enough to take in part of the neighbours' states, so their weight in the filled states can be too high.", "These states are calculated without spin–orbit coupling, which would split Gd 4f.", "The remaining notes are on the crystal's structure and ground state.", "Nearly all the compounds of Cm from which the hull is built are copies of like elements' compounds, so a missing competing phase is likelier than usual.", "The gap in r²SCAN is typically 20 to 30% too narrow, by our tests.", "With spin–orbit coupling a gap in r²SCAN is usually too narrow, so it needn't be nearer the real one than the gap without.", "r²SCAN can choose the wrong magnetic order, or give one to a crystal that really has none."], "structure": {"cell": {"a": 7.51, "b": 7.514, "c": 10.627}, "sites": [["Gd", "4a", 0, 0, 0], ["Cm", "4c", 0.25, 0.25, 0.25], ["Zr", "4b", 0, 0, 0.5], ["Zr", "4d", 0.25, 0.25, 0.75], ["O", "4e", 0, 0.25, 0.1207], ["O", "4e", 0, 0.25, 0.4135], ["O", "4e", 0, 0.25, 0.8361], ["O", "16j", 0.2121, 0.0392, 0.6244]], "relaxed_in": "r²SCAN", "starting_structure": "a guess, made by putting other elements into another crystal's structure, with its cell estimated from like compounds, by learned potentials and a fit to DFT's volumes"}, "values": {"filled_shells": {"Gd 5d": {"electrons_per_atom": 1.1, "centre_eV": -3.27, "lower_mark_eV": -4.4, "upper_mark_eV": -1.6}, "Gd 4f": {"electrons_per_atom": 7.1, "centre_eV": -3.35, "lower_mark_eV": -3.6, "upper_mark_eV": -2.7}, "Cm 6d": {"electrons_per_atom": 1.1, "centre_eV": -3.33, "lower_mark_eV": -4.4, "upper_mark_eV": -1.8}, "Cm 5f": {"electrons_per_atom": 7.1, "centre_eV": -1.05, "lower_mark_eV": -2.4, "upper_mark_eV": -0.4}, "Zr 4d": {"electrons_per_atom": 1.7, "centre_eV": -3.74, "lower_mark_eV": -4.6, "upper_mark_eV": -2.1}, "O 2p": {"electrons_per_atom": 4.9, "centre_eV": -2.68, "lower_mark_eV": -4.3, "upper_mark_eV": -1.1}}, "shares_within_0.3_eV_of_the_valence_band_top_percent": {"Cm 5f": 57, "O 2p": 39, "Zr 4d": 1, "the rest": 2}, "shares_within_0.3_eV_of_the_conduction_band_bottom_percent": {"Zr 4d": 53, "O 2p": 18, "Gd 4f": 1, "Cm 5f": 1, "the rest": 26}, "shares_of_the_highest_filled_state_percent": {"Cm 5f": 53, "O 2p": 44, "Zr 4d": 1, "the rest": 2}, "shares_of_the_lowest_empty_state_percent": {"Zr 4d": 52, "O 2p": 16, "the rest": 32}}, "ground_state": {"method": "r²SCAN", "program": "our DFT code", "energy_above_hull_meV_per_atom": 10, "magnetic_order": "antiferromagnetic"}, "run_times": {"this_property": ["Our DFT code, r²SCAN single point with density of states (22 atoms, 5×5×5 k-mesh, 11×11×11 k-mesh for the density of states, spin-polarised): 7.8 min on 16 vCPUs (Intel Xeon)."]}}